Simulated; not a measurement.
{"series": "Thermal ALD from Ir(EtCp)(cod) and H2O", "what_changes": "the film or its face", "about": "These values are gathered from the members' own records, and the series may have further members that aren't given here. A pair of members is compared in the methods that have both. The methods disagree on it if two put it in opposite orders, each by more than any stated margin, and it's otherwise too close to tell if one is within that margin. Signs are counted likewise. A percentage is null where the mean size is within the margin. Agreement between methods doesn't show that they're right.", "quantities": [{"quantity": "the lowest temperature at which the film grows, limited or not, in K", "methods_and_checks": ["Our own mean-field simulations of thermal ALD on one face of the film, every 25 °C from 50 to 650 °C, with rate constants from plane-wave DFT: rev-vdW-DF2's structures and vibrations, and each functional's single points. Doses are 10 Pa of the precursor for 2 s and 100 Pa of each co-reactant for 10 s. optB88-vdW is close kin to rev-vdW-DF2, and RPBE has no dispersion, which can give a molecule a false barrier to landing. The model has only the film's own surface and buries free carbon only where a quantity says so, so it can miss the decomposition that ends a real window. It assumes that by-products never return, so that an uphill cycle can run, that a dose of Si or B limits itself, and that just one layer of a compound film can react in a cycle, and mixes freely. It also assumes that H and a co-reactant's own species don't crowd the precursor's, though in DFT's layers they do. Many windows rest on that, so a note gives rev-vdW-DF2's value with shared crowding where it differs. Each cycle has its own list of steps, whose choice can change a carbon-bearing precursor's growth hundreds of times, and decide whether there is any. A full layer can jam, since a step's products need their whole size in it, which can give a false lack of growth. Growth can be very sensitive to those sizes: making one residue 7% smaller cut one cycle's a hundredfold, and giving fragments that differ only in H their own sizes, in place of one, moved some onsets by over 200 K, in several functionals alike. Growth counts as the film's where it's near its composition, the precursor doesn't go on depositing with its residues, and no one foreign solid stays favoured, with over one atom a nm² of its foreign elements on the face, through all the doses (in unlimited growth, the precursor's) of the last cycle, or of most of the last ones where they swing. One usually is after some dose, so a real film may be impure. Growth doesn't count as self-limited where a longer dose of the precursor, or of a co-reactant with Al or Zn, was found to raise the deposit steeply, to several layers. All four functionals put every checked deposition from a halide, a carbonyl or RuO4 too far uphill, by about half of its enthalpy's mean size, so a lack of growth, or etching, may be false even where they agree. This model missed our pass mark against published processes (70% of each outcome right, and temperatures within 50 K, better than guessing their median and 75% in order). So did an earlier version, whose cases guided its changes. It ran at its own doses, on flat faces, and is fitted to no case, but wasn't built blind to any. Growth counted, self-limited or not, at any temperature that the paper tried, unless one foreign solid stayed favoured. The figures are rev-vdW-DF2's. Its new cases are too few for a pass. Of 6 processes that grew the metal, it grew it in 3, but all of those are just old cases with one more dose. In 6 that grew an oxide or a nitride, it grew no metal, but nothing else either. For 7 precursors, its temperatures of decomposition were a mean 219 K from the published ones (42% of the absolute temperature; +162 K with its sign), or 120 K (23%; +40 K) if their carbon can become graphite, against 85 K for guessing their median. Many of the published ones are only upper bounds, and one is disputed. On the old cases, which are no test of the changes, it grew the metal in 19 of the 24 that did (RPBE in 4, and rev-vdW-DF2 in 2 if every adsorbate crowds every other), and wrongly in 3 of the 11 that didn't. It was off by 78 K (16%; +58 K) in 18 lowest reported temperatures of growth, against 47 K for guessing, and by 267 K (50%; +255 K) in 8 of decomposition, or 126 K (24%; +37 K) with graphite, against 86 K. Temperatures outside 50 to 650 °C count as those ends, and without graphite 9 of the 15 precursors didn't decompose below 650 °C. Most of the processes that grew the metal burn the ligands of Ru, Rh or Ir, and none confirms the model's growth from a chloride, or of a silicide or an aluminide. The model also missed our pass mark on published processes for Co, Cu, Ni, Pt, W and four nitrides, with no silicide or aluminide among them. They were listed beforehand, but the model was then changed after runs on closely related cycles, and a few weren't calculated. In rev-vdW-DF2 it grew the metal in 13 of 15 that did (7 if every adsorbate crowds every other, and 4 in RPBE), though two of those were only a Cu precursor's own decomposition. The count stayed at 13 until more of nitrogen's steps were added, which made it 14, but that came after these results had been seen, so the gain is no test. It grew the metal in just 2 of 12 more that had been set aside as poorer tests. It grew a conducting nitride in 2 of 10 that did, and only from 450 °C. Of 28 that gave an oxide, another nitride or nothing, it wrongly grew the conductor in 11 (4 with that crowding), and nothing in 14. With O₂ or O₃ as the only co-reactant, all 12 processes of Co, Cu, Ni and W really gave oxides, but it gave the metal in 7. It was off by a mean 122 K (23% of the absolute temperature; +89 K with its sign) in 11 lowest reported temperatures of growth, most of all on the nitrides, against 79 K for guessing their median. In 11 temperatures of decomposition, many only bounds and none on Cu or Ni, it was off by 264 K (51%; +264 K), or 135 K (26%; +84 K) with graphite, against 66 K. Those figures count as 650 °C the 2 that didn't grow below that, and the 7 that didn't decompose (1 with graphite)."], "members": [{"member": "Ir(100)", "note": "None up to 923 K in RPBE. With shared crowding, 923 K. At 350 °C rev-vdW-DF2 favours solid C after Ir(EtCp)(cod), by 0.74 eV an atom. The model keeps such atoms on top, for another dose to remove, so a real film may be less pure, or that solid. The precursor's carbon has no sink in the model's main runs, so any that stays shuts the face, and limits the growth by assumption. A lack of deposition by the precursor alone, or a window's upper end, is therefore no sign that it's stable. In the other limit, if its carbon can also become graphite with no barrier, which may be too easy, the precursor alone first goes on depositing at 325 °C in rev-vdW-DF2. Only bare C atoms and chains become graphite, so any other fragments can jam the face, and delay that by over 100 K. At 275 °C in rev-vdW-DF2; 300 °C in r²SCAN+rVV10; 275 °C in optB88-vdW the cycles don't settle, but swing, and their mean is given. Such swings need the model's uniform layer, and may not be real.", "rev-vdW-DF2": 548.0, "r²SCAN+rVV10": 573.0, "optB88-vdW": 548.0}, {"member": "Ir(111)", "note": "None up to 923 K in RPBE. With shared crowding, 673 K. The cycles already deposit from 598 K in optB88-vdW (solid C), and only the favouring of that solid keeps this from counting. How much of it would form wasn't calculated. At 400 °C rev-vdW-DF2 favours solid C after Ir(EtCp)(cod), by 0.69 eV an atom. The model keeps such atoms on top, for another dose to remove, so a real film may be less pure, or that solid. The precursor's carbon has no sink in the model's main runs, so any that stays shuts the face, and limits the growth by assumption. A lack of deposition by the precursor alone, or a window's upper end, is therefore no sign that it's stable. In the other limit, if its carbon can also become graphite with no barrier, which may be too easy, the precursor alone first goes on depositing at 350 °C in rev-vdW-DF2. Only bare C atoms and chains become graphite, so any other fragments can jam the face, and delay that by over 100 K. ", "rev-vdW-DF2": 648.0, "r²SCAN+rVV10": 723.0, "optB88-vdW": 723.0}, {"member": "Ir(211)", "note": "With shared crowding, 673 K. At 375 °C rev-vdW-DF2 favours solid C after Ir(EtCp)(cod), by 0.72 eV an atom. The model keeps such atoms on top, for another dose to remove, so a real film may be less pure, or that solid. In the model all sites are alike, and each fragment and top has the best place that was found, so on this face every site can act as the step's edge, and the terraces have no paths of their own. As the precursor lands, a ligand already lets go of much of its hold on the metal, so its binding includes that, and its first barriers aren't those of the whole molecule. Whether a search finds such a form is partly chance, and can make similar precursors' binding differ by over 2 eV. The precursor's carbon has no sink in the model's main runs, so any that stays shuts the face, and limits the growth by assumption. A lack of deposition by the precursor alone, or a window's upper end, is therefore no sign that it's stable. In the other limit, if its carbon can also become graphite with no barrier, which may be too easy, the precursor alone first goes on depositing at 375 °C in rev-vdW-DF2. Only bare C atoms and chains become graphite, so any other fragments can jam the face, and delay that by over 100 K. At 375 to 400 °C in optB88-vdW the cycles don't settle, but swing, and their mean is given. Such swings need the model's uniform layer, and may not be real.", "rev-vdW-DF2": 623.0, "r²SCAN+rVV10": 623.0, "optB88-vdW": 648.0, "RPBE": 648.0}], "agreement": {"margin": 25.0, "all methods but RPBE": {"on_each_member's_sign": {"agree": 3, "disagree": 0}, "on_each_pair's_order": {"agree": 2, "disagree": 0, "too_close_to_tell": 1}}, "all methods": {"on_each_member's_sign": {"agree": 3, "disagree": 0}, "on_each_pair's_order": {"agree": 2, "disagree": 0, "too_close_to_tell": 1}}, "r²SCAN+rVV10 against rev-vdW-DF2": {"on_each_member's_sign": {"agree": 3, "disagree": 0}, "on_each_pair's_order": {"agree": 2, "disagree": 0, "too_close_to_tell": 1}, "mean_difference": 33.3, "mean_absolute_difference_as_percent_of_the_mean_size": 5.5, "mean_absolute_difference_in_changes_between_members_as_percent_of_their_mean_size": 75.0}, "optB88-vdW against rev-vdW-DF2": {"on_each_member's_sign": {"agree": 3, "disagree": 0}, "on_each_pair's_order": {"agree": 2, "disagree": 0, "too_close_to_tell": 1}, "mean_difference": 33.3, "mean_absolute_difference_as_percent_of_the_mean_size": 5.5, "mean_absolute_difference_in_changes_between_members_as_percent_of_their_mean_size": 75.0}}}, {"quantity": "the lowest temperature at which one dose of the precursor by itself leaves a C atom a nm² in broken ligands, in K", "methods_and_checks": ["Our own mean-field simulations of thermal ALD on one face of the film, every 25 °C from 50 to 650 °C, with rate constants from plane-wave DFT: rev-vdW-DF2's structures and vibrations, and each functional's single points. Doses are 10 Pa of the precursor for 2 s and 100 Pa of each co-reactant for 10 s. optB88-vdW is close kin to rev-vdW-DF2, and RPBE has no dispersion, which can give a molecule a false barrier to landing. The model has only the film's own surface and buries free carbon only where a quantity says so, so it can miss the decomposition that ends a real window. It assumes that by-products never return, so that an uphill cycle can run, that a dose of Si or B limits itself, and that just one layer of a compound film can react in a cycle, and mixes freely. It also assumes that H and a co-reactant's own species don't crowd the precursor's, though in DFT's layers they do. Many windows rest on that, so a note gives rev-vdW-DF2's value with shared crowding where it differs. Each cycle has its own list of steps, whose choice can change a carbon-bearing precursor's growth hundreds of times, and decide whether there is any. A full layer can jam, since a step's products need their whole size in it, which can give a false lack of growth. Growth can be very sensitive to those sizes: making one residue 7% smaller cut one cycle's a hundredfold, and giving fragments that differ only in H their own sizes, in place of one, moved some onsets by over 200 K, in several functionals alike. Growth counts as the film's where it's near its composition, the precursor doesn't go on depositing with its residues, and no one foreign solid stays favoured, with over one atom a nm² of its foreign elements on the face, through all the doses (in unlimited growth, the precursor's) of the last cycle, or of most of the last ones where they swing. One usually is after some dose, so a real film may be impure. Growth doesn't count as self-limited where a longer dose of the precursor, or of a co-reactant with Al or Zn, was found to raise the deposit steeply, to several layers. All four functionals put every checked deposition from a halide, a carbonyl or RuO4 too far uphill, by about half of its enthalpy's mean size, so a lack of growth, or etching, may be false even where they agree. This model missed our pass mark against published processes (70% of each outcome right, and temperatures within 50 K, better than guessing their median and 75% in order). So did an earlier version, whose cases guided its changes. It ran at its own doses, on flat faces, and is fitted to no case, but wasn't built blind to any. Growth counted, self-limited or not, at any temperature that the paper tried, unless one foreign solid stayed favoured. The figures are rev-vdW-DF2's. Its new cases are too few for a pass. Of 6 processes that grew the metal, it grew it in 3, but all of those are just old cases with one more dose. In 6 that grew an oxide or a nitride, it grew no metal, but nothing else either. For 7 precursors, its temperatures of decomposition were a mean 219 K from the published ones (42% of the absolute temperature; +162 K with its sign), or 120 K (23%; +40 K) if their carbon can become graphite, against 85 K for guessing their median. Many of the published ones are only upper bounds, and one is disputed. On the old cases, which are no test of the changes, it grew the metal in 19 of the 24 that did (RPBE in 4, and rev-vdW-DF2 in 2 if every adsorbate crowds every other), and wrongly in 3 of the 11 that didn't. It was off by 78 K (16%; +58 K) in 18 lowest reported temperatures of growth, against 47 K for guessing, and by 267 K (50%; +255 K) in 8 of decomposition, or 126 K (24%; +37 K) with graphite, against 86 K. Temperatures outside 50 to 650 °C count as those ends, and without graphite 9 of the 15 precursors didn't decompose below 650 °C. Most of the processes that grew the metal burn the ligands of Ru, Rh or Ir, and none confirms the model's growth from a chloride, or of a silicide or an aluminide. The model also missed our pass mark on published processes for Co, Cu, Ni, Pt, W and four nitrides, with no silicide or aluminide among them. They were listed beforehand, but the model was then changed after runs on closely related cycles, and a few weren't calculated. In rev-vdW-DF2 it grew the metal in 13 of 15 that did (7 if every adsorbate crowds every other, and 4 in RPBE), though two of those were only a Cu precursor's own decomposition. The count stayed at 13 until more of nitrogen's steps were added, which made it 14, but that came after these results had been seen, so the gain is no test. It grew the metal in just 2 of 12 more that had been set aside as poorer tests. It grew a conducting nitride in 2 of 10 that did, and only from 450 °C. Of 28 that gave an oxide, another nitride or nothing, it wrongly grew the conductor in 11 (4 with that crowding), and nothing in 14. With O₂ or O₃ as the only co-reactant, all 12 processes of Co, Cu, Ni and W really gave oxides, but it gave the metal in 7. It was off by a mean 122 K (23% of the absolute temperature; +89 K with its sign) in 11 lowest reported temperatures of growth, most of all on the nitrides, against 79 K for guessing their median. In 11 temperatures of decomposition, many only bounds and none on Cu or Ni, it was off by 264 K (51%; +264 K), or 135 K (26%; +84 K) with graphite, against 66 K. Those figures count as 650 °C the 2 that didn't grow below that, and the 7 that didn't decompose (1 with graphite)."], "members": [{"member": "Ir(100)", "note": "None up to 923 K in RPBE. Perhaps lower in rev-vdW-DF2, r²SCAN+rVV10 and optB88-vdW. The precursor's carbon has no sink in the model's main runs, so any that stays shuts the face, and limits the growth by assumption. A lack of deposition by the precursor alone, or a window's upper end, is therefore no sign that it's stable. In the other limit, if its carbon can also become graphite with no barrier, which may be too easy, the precursor alone first goes on depositing at 325 °C in rev-vdW-DF2. Only bare C atoms and chains become graphite, so any other fragments can jam the face, and delay that by over 100 K.", "rev-vdW-DF2": 323.0, "r²SCAN+rVV10": 323.0, "optB88-vdW": 323.0}, {"member": "Ir(111)", "note": "None up to 923 K in RPBE. Perhaps lower in rev-vdW-DF2, r²SCAN+rVV10 and optB88-vdW. The precursor's carbon has no sink in the model's main runs, so any that stays shuts the face, and limits the growth by assumption. A lack of deposition by the precursor alone, or a window's upper end, is therefore no sign that it's stable. In the other limit, if its carbon can also become graphite with no barrier, which may be too easy, the precursor alone first goes on depositing at 350 °C in rev-vdW-DF2. Only bare C atoms and chains become graphite, so any other fragments can jam the face, and delay that by over 100 K.", "rev-vdW-DF2": 323.0, "r²SCAN+rVV10": 323.0, "optB88-vdW": 323.0}, {"member": "Ir(211)", "note": "Perhaps lower in rev-vdW-DF2, r²SCAN+rVV10, optB88-vdW and RPBE. In the model all sites are alike, and each fragment and top has the best place that was found, so on this face every site can act as the step's edge, and the terraces have no paths of their own. As the precursor lands, a ligand already lets go of much of its hold on the metal, so its binding includes that, and its first barriers aren't those of the whole molecule. Whether a search finds such a form is partly chance, and can make similar precursors' binding differ by over 2 eV. The precursor's carbon has no sink in the model's main runs, so any that stays shuts the face, and limits the growth by assumption. A lack of deposition by the precursor alone, or a window's upper end, is therefore no sign that it's stable. In the other limit, if its carbon can also become graphite with no barrier, which may be too easy, the precursor alone first goes on depositing at 375 °C in rev-vdW-DF2. Only bare C atoms and chains become graphite, so any other fragments can jam the face, and delay that by over 100 K.", "rev-vdW-DF2": 323.0, "r²SCAN+rVV10": 323.0, "optB88-vdW": 323.0, "RPBE": 323.0}], "agreement": {"margin": 25.0, "all methods but RPBE": {"on_each_member's_sign": {"agree": 3, "disagree": 0}, "on_each_pair's_order": {"agree": 0, "disagree": 0, "too_close_to_tell": 3}}, "all methods": {"on_each_member's_sign": {"agree": 3, "disagree": 0}, "on_each_pair's_order": {"agree": 0, "disagree": 0, "too_close_to_tell": 3}}, "r²SCAN+rVV10 against rev-vdW-DF2": {"on_each_member's_sign": {"agree": 3, "disagree": 0}, "on_each_pair's_order": {"agree": 0, "disagree": 0, "too_close_to_tell": 3}, "mean_difference": 0.0, "mean_absolute_difference_as_percent_of_the_mean_size": 0.0, "mean_absolute_difference_in_changes_between_members_as_percent_of_their_mean_size": null}, "optB88-vdW against rev-vdW-DF2": {"on_each_member's_sign": {"agree": 3, "disagree": 0}, "on_each_pair's_order": {"agree": 0, "disagree": 0, "too_close_to_tell": 3}, "mean_difference": 0.0, "mean_absolute_difference_as_percent_of_the_mean_size": 0.0, "mean_absolute_difference_in_changes_between_members_as_percent_of_their_mean_size": null}}}, {"quantity": "the lowest temperature at which the precursor by itself goes on depositing if its carbon can also become graphite with no barrier, in K", "methods_and_checks": ["Our own mean-field simulations of thermal ALD on one face of the film, every 25 °C from 50 to 650 °C, with rate constants from plane-wave DFT: rev-vdW-DF2's structures and vibrations, and each functional's single points. Doses are 10 Pa of the precursor for 2 s and 100 Pa of each co-reactant for 10 s. optB88-vdW is close kin to rev-vdW-DF2, and RPBE has no dispersion, which can give a molecule a false barrier to landing. The model has only the film's own surface and buries free carbon only where a quantity says so, so it can miss the decomposition that ends a real window. It assumes that by-products never return, so that an uphill cycle can run, that a dose of Si or B limits itself, and that just one layer of a compound film can react in a cycle, and mixes freely. It also assumes that H and a co-reactant's own species don't crowd the precursor's, though in DFT's layers they do. Many windows rest on that, so a note gives rev-vdW-DF2's value with shared crowding where it differs. Each cycle has its own list of steps, whose choice can change a carbon-bearing precursor's growth hundreds of times, and decide whether there is any. A full layer can jam, since a step's products need their whole size in it, which can give a false lack of growth. Growth can be very sensitive to those sizes: making one residue 7% smaller cut one cycle's a hundredfold, and giving fragments that differ only in H their own sizes, in place of one, moved some onsets by over 200 K, in several functionals alike. Growth counts as the film's where it's near its composition, the precursor doesn't go on depositing with its residues, and no one foreign solid stays favoured, with over one atom a nm² of its foreign elements on the face, through all the doses (in unlimited growth, the precursor's) of the last cycle, or of most of the last ones where they swing. One usually is after some dose, so a real film may be impure. Growth doesn't count as self-limited where a longer dose of the precursor, or of a co-reactant with Al or Zn, was found to raise the deposit steeply, to several layers. All four functionals put every checked deposition from a halide, a carbonyl or RuO4 too far uphill, by about half of its enthalpy's mean size, so a lack of growth, or etching, may be false even where they agree. This model missed our pass mark against published processes (70% of each outcome right, and temperatures within 50 K, better than guessing their median and 75% in order). So did an earlier version, whose cases guided its changes. It ran at its own doses, on flat faces, and is fitted to no case, but wasn't built blind to any. Growth counted, self-limited or not, at any temperature that the paper tried, unless one foreign solid stayed favoured. The figures are rev-vdW-DF2's. Its new cases are too few for a pass. Of 6 processes that grew the metal, it grew it in 3, but all of those are just old cases with one more dose. In 6 that grew an oxide or a nitride, it grew no metal, but nothing else either. For 7 precursors, its temperatures of decomposition were a mean 219 K from the published ones (42% of the absolute temperature; +162 K with its sign), or 120 K (23%; +40 K) if their carbon can become graphite, against 85 K for guessing their median. Many of the published ones are only upper bounds, and one is disputed. On the old cases, which are no test of the changes, it grew the metal in 19 of the 24 that did (RPBE in 4, and rev-vdW-DF2 in 2 if every adsorbate crowds every other), and wrongly in 3 of the 11 that didn't. It was off by 78 K (16%; +58 K) in 18 lowest reported temperatures of growth, against 47 K for guessing, and by 267 K (50%; +255 K) in 8 of decomposition, or 126 K (24%; +37 K) with graphite, against 86 K. Temperatures outside 50 to 650 °C count as those ends, and without graphite 9 of the 15 precursors didn't decompose below 650 °C. Most of the processes that grew the metal burn the ligands of Ru, Rh or Ir, and none confirms the model's growth from a chloride, or of a silicide or an aluminide. The model also missed our pass mark on published processes for Co, Cu, Ni, Pt, W and four nitrides, with no silicide or aluminide among them. They were listed beforehand, but the model was then changed after runs on closely related cycles, and a few weren't calculated. In rev-vdW-DF2 it grew the metal in 13 of 15 that did (7 if every adsorbate crowds every other, and 4 in RPBE), though two of those were only a Cu precursor's own decomposition. The count stayed at 13 until more of nitrogen's steps were added, which made it 14, but that came after these results had been seen, so the gain is no test. It grew the metal in just 2 of 12 more that had been set aside as poorer tests. It grew a conducting nitride in 2 of 10 that did, and only from 450 °C. Of 28 that gave an oxide, another nitride or nothing, it wrongly grew the conductor in 11 (4 with that crowding), and nothing in 14. With O₂ or O₃ as the only co-reactant, all 12 processes of Co, Cu, Ni and W really gave oxides, but it gave the metal in 7. It was off by a mean 122 K (23% of the absolute temperature; +89 K with its sign) in 11 lowest reported temperatures of growth, most of all on the nitrides, against 79 K for guessing their median. In 11 temperatures of decomposition, many only bounds and none on Cu or Ni, it was off by 264 K (51%; +264 K), or 135 K (26%; +84 K) with graphite, against 66 K. Those figures count as 650 °C the 2 that didn't grow below that, and the 7 that didn't decompose (1 with graphite)."], "members": [{"member": "Ir(100)", "note": "No temperature can be given in RPBE. With shared crowding, 573 K. The precursor's carbon has no sink in the model's main runs, so any that stays shuts the face, and limits the growth by assumption. A lack of deposition by the precursor alone, or a window's upper end, is therefore no sign that it's stable. In the other limit, if its carbon can also become graphite with no barrier, which may be too easy, the precursor alone first goes on depositing at 325 °C in rev-vdW-DF2. Only bare C atoms and chains become graphite, so any other fragments can jam the face, and delay that by over 100 K.", "rev-vdW-DF2": 598.0, "r²SCAN+rVV10": 623.0, "optB88-vdW": 598.0}, {"member": "Ir(111)", "note": "No temperature can be given in RPBE. The precursor's carbon has no sink in the model's main runs, so any that stays shuts the face, and limits the growth by assumption. A lack of deposition by the precursor alone, or a window's upper end, is therefore no sign that it's stable. In the other limit, if its carbon can also become graphite with no barrier, which may be too easy, the precursor alone first goes on depositing at 350 °C in rev-vdW-DF2. Only bare C atoms and chains become graphite, so any other fragments can jam the face, and delay that by over 100 K.", "rev-vdW-DF2": 623.0, "r²SCAN+rVV10": 698.0, "optB88-vdW": 623.0}, {"member": "Ir(211)", "note": "In the model all sites are alike, and each fragment and top has the best place that was found, so on this face every site can act as the step's edge, and the terraces have no paths of their own. As the precursor lands, a ligand already lets go of much of its hold on the metal, so its binding includes that, and its first barriers aren't those of the whole molecule. Whether a search finds such a form is partly chance, and can make similar precursors' binding differ by over 2 eV. The precursor's carbon has no sink in the model's main runs, so any that stays shuts the face, and limits the growth by assumption. A lack of deposition by the precursor alone, or a window's upper end, is therefore no sign that it's stable. In the other limit, if its carbon can also become graphite with no barrier, which may be too easy, the precursor alone first goes on depositing at 375 °C in rev-vdW-DF2. Only bare C atoms and chains become graphite, so any other fragments can jam the face, and delay that by over 100 K.", "rev-vdW-DF2": 648.0, "r²SCAN+rVV10": 673.0, "optB88-vdW": 673.0, "RPBE": 673.0}], "agreement": {"margin": 25.0, "all methods but RPBE": {"on_each_member's_sign": {"agree": 3, "disagree": 0}, "on_each_pair's_order": {"agree": 1, "disagree": 0, "too_close_to_tell": 2}}, "all methods": {"on_each_member's_sign": {"agree": 3, "disagree": 0}, "on_each_pair's_order": {"agree": 1, "disagree": 0, "too_close_to_tell": 2}}, "r²SCAN+rVV10 against rev-vdW-DF2": {"on_each_member's_sign": {"agree": 3, "disagree": 0}, "on_each_pair's_order": {"agree": 1, "disagree": 0, "too_close_to_tell": 2}, "mean_difference": 41.7, "mean_absolute_difference_as_percent_of_the_mean_size": 6.7, "mean_absolute_difference_in_changes_between_members_as_percent_of_their_mean_size": 100.0}, "optB88-vdW against rev-vdW-DF2": {"on_each_member's_sign": {"agree": 3, "disagree": 0}, "on_each_pair's_order": {"agree": 1, "disagree": 0, "too_close_to_tell": 2}, "mean_difference": 8.33, "mean_absolute_difference_as_percent_of_the_mean_size": 1.3, "mean_absolute_difference_in_changes_between_members_as_percent_of_their_mean_size": 50.0}}}, {"quantity": "the width of the film's window of self-limited growth up to 400 °C, in K (25 for each temperature in it)", "methods_and_checks": ["Our own mean-field simulations of thermal ALD on one face of the film, every 25 °C from 50 to 650 °C, with rate constants from plane-wave DFT: rev-vdW-DF2's structures and vibrations, and each functional's single points. Doses are 10 Pa of the precursor for 2 s and 100 Pa of each co-reactant for 10 s. optB88-vdW is close kin to rev-vdW-DF2, and RPBE has no dispersion, which can give a molecule a false barrier to landing. The model has only the film's own surface and buries free carbon only where a quantity says so, so it can miss the decomposition that ends a real window. It assumes that by-products never return, so that an uphill cycle can run, that a dose of Si or B limits itself, and that just one layer of a compound film can react in a cycle, and mixes freely. It also assumes that H and a co-reactant's own species don't crowd the precursor's, though in DFT's layers they do. Many windows rest on that, so a note gives rev-vdW-DF2's value with shared crowding where it differs. Each cycle has its own list of steps, whose choice can change a carbon-bearing precursor's growth hundreds of times, and decide whether there is any. A full layer can jam, since a step's products need their whole size in it, which can give a false lack of growth. Growth can be very sensitive to those sizes: making one residue 7% smaller cut one cycle's a hundredfold, and giving fragments that differ only in H their own sizes, in place of one, moved some onsets by over 200 K, in several functionals alike. Growth counts as the film's where it's near its composition, the precursor doesn't go on depositing with its residues, and no one foreign solid stays favoured, with over one atom a nm² of its foreign elements on the face, through all the doses (in unlimited growth, the precursor's) of the last cycle, or of most of the last ones where they swing. One usually is after some dose, so a real film may be impure. Growth doesn't count as self-limited where a longer dose of the precursor, or of a co-reactant with Al or Zn, was found to raise the deposit steeply, to several layers. All four functionals put every checked deposition from a halide, a carbonyl or RuO4 too far uphill, by about half of its enthalpy's mean size, so a lack of growth, or etching, may be false even where they agree. This model missed our pass mark against published processes (70% of each outcome right, and temperatures within 50 K, better than guessing their median and 75% in order). So did an earlier version, whose cases guided its changes. It ran at its own doses, on flat faces, and is fitted to no case, but wasn't built blind to any. Growth counted, self-limited or not, at any temperature that the paper tried, unless one foreign solid stayed favoured. The figures are rev-vdW-DF2's. Its new cases are too few for a pass. Of 6 processes that grew the metal, it grew it in 3, but all of those are just old cases with one more dose. In 6 that grew an oxide or a nitride, it grew no metal, but nothing else either. For 7 precursors, its temperatures of decomposition were a mean 219 K from the published ones (42% of the absolute temperature; +162 K with its sign), or 120 K (23%; +40 K) if their carbon can become graphite, against 85 K for guessing their median. Many of the published ones are only upper bounds, and one is disputed. On the old cases, which are no test of the changes, it grew the metal in 19 of the 24 that did (RPBE in 4, and rev-vdW-DF2 in 2 if every adsorbate crowds every other), and wrongly in 3 of the 11 that didn't. It was off by 78 K (16%; +58 K) in 18 lowest reported temperatures of growth, against 47 K for guessing, and by 267 K (50%; +255 K) in 8 of decomposition, or 126 K (24%; +37 K) with graphite, against 86 K. Temperatures outside 50 to 650 °C count as those ends, and without graphite 9 of the 15 precursors didn't decompose below 650 °C. Most of the processes that grew the metal burn the ligands of Ru, Rh or Ir, and none confirms the model's growth from a chloride, or of a silicide or an aluminide. The model also missed our pass mark on published processes for Co, Cu, Ni, Pt, W and four nitrides, with no silicide or aluminide among them. They were listed beforehand, but the model was then changed after runs on closely related cycles, and a few weren't calculated. In rev-vdW-DF2 it grew the metal in 13 of 15 that did (7 if every adsorbate crowds every other, and 4 in RPBE), though two of those were only a Cu precursor's own decomposition. The count stayed at 13 until more of nitrogen's steps were added, which made it 14, but that came after these results had been seen, so the gain is no test. It grew the metal in just 2 of 12 more that had been set aside as poorer tests. It grew a conducting nitride in 2 of 10 that did, and only from 450 °C. Of 28 that gave an oxide, another nitride or nothing, it wrongly grew the conductor in 11 (4 with that crowding), and nothing in 14. With O₂ or O₃ as the only co-reactant, all 12 processes of Co, Cu, Ni and W really gave oxides, but it gave the metal in 7. It was off by a mean 122 K (23% of the absolute temperature; +89 K with its sign) in 11 lowest reported temperatures of growth, most of all on the nitrides, against 79 K for guessing their median. In 11 temperatures of decomposition, many only bounds and none on Cu or Ni, it was off by 264 K (51%; +264 K), or 135 K (26%; +84 K) with graphite, against 66 K. Those figures count as 650 °C the 2 that didn't grow below that, and the 7 that didn't decompose (1 with graphite)."], "members": [{"member": "Ir(100)", "note": "With shared crowding, 0 K. The precursor's own deposition leaves 50 K of rev-vdW-DF2's window if its carbon can also become graphite with no barrier. At 350 °C rev-vdW-DF2 favours solid C after Ir(EtCp)(cod), by 0.74 eV an atom. The model keeps such atoms on top, for another dose to remove, so a real film may be less pure, or that solid. The precursor's carbon has no sink in the model's main runs, so any that stays shuts the face, and limits the growth by assumption. A lack of deposition by the precursor alone, or a window's upper end, is therefore no sign that it's stable. In the other limit, if its carbon can also become graphite with no barrier, which may be too easy, the precursor alone first goes on depositing at 325 °C in rev-vdW-DF2. Only bare C atoms and chains become graphite, so any other fragments can jam the face, and delay that by over 100 K. At 275 °C in rev-vdW-DF2; 300 °C in r²SCAN+rVV10; 275 °C in optB88-vdW the cycles don't settle, but swing, and their mean is given. Such swings need the model's uniform layer, and may not be real.", "rev-vdW-DF2": 150.0, "r²SCAN+rVV10": 125.0, "optB88-vdW": 150.0, "RPBE": 0.0}, {"member": "Ir(111)", "note": "With shared crowding, 25 K. The precursor's own deposition leaves 0 K of rev-vdW-DF2's window if its carbon can also become graphite with no barrier. At 400 °C rev-vdW-DF2 favours solid C after Ir(EtCp)(cod), by 0.69 eV an atom. The model keeps such atoms on top, for another dose to remove, so a real film may be less pure, or that solid. The precursor's carbon has no sink in the model's main runs, so any that stays shuts the face, and limits the growth by assumption. A lack of deposition by the precursor alone, or a window's upper end, is therefore no sign that it's stable. In the other limit, if its carbon can also become graphite with no barrier, which may be too easy, the precursor alone first goes on depositing at 350 °C in rev-vdW-DF2. Only bare C atoms and chains become graphite, so any other fragments can jam the face, and delay that by over 100 K. ", "rev-vdW-DF2": 50.0, "r²SCAN+rVV10": 0.0, "optB88-vdW": 0.0, "RPBE": 0.0}, {"member": "Ir(211)", "note": "With shared crowding, 25 K. The precursor's own deposition leaves 25 K of rev-vdW-DF2's window if its carbon can also become graphite with no barrier. At 375 °C rev-vdW-DF2 favours solid C after Ir(EtCp)(cod), by 0.72 eV an atom. The model keeps such atoms on top, for another dose to remove, so a real film may be less pure, or that solid. In the model all sites are alike, and each fragment and top has the best place that was found, so on this face every site can act as the step's edge, and the terraces have no paths of their own. As the precursor lands, a ligand already lets go of much of its hold on the metal, so its binding includes that, and its first barriers aren't those of the whole molecule. Whether a search finds such a form is partly chance, and can make similar precursors' binding differ by over 2 eV. The precursor's carbon has no sink in the model's main runs, so any that stays shuts the face, and limits the growth by assumption. A lack of deposition by the precursor alone, or a window's upper end, is therefore no sign that it's stable. In the other limit, if its carbon can also become graphite with no barrier, which may be too easy, the precursor alone first goes on depositing at 375 °C in rev-vdW-DF2. Only bare C atoms and chains become graphite, so any other fragments can jam the face, and delay that by over 100 K. At 375 to 400 °C in optB88-vdW the cycles don't settle, but swing, and their mean is given. Such swings need the model's uniform layer, and may not be real.", "rev-vdW-DF2": 75.0, "r²SCAN+rVV10": 75.0, "optB88-vdW": 50.0, "RPBE": 50.0}], "agreement": {"margin": 25.0, "all methods but RPBE": {"on_each_member's_sign": {"agree": 2, "disagree": 0, "too_close_to_tell": 1}, "on_each_pair's_order": {"agree": 2, "disagree": 0, "too_close_to_tell": 1}}, "all methods": {"on_each_member's_sign": {"agree": 1, "disagree": 0, "too_close_to_tell": 2}, "on_each_pair's_order": {"agree": 0, "disagree": 1, "too_close_to_tell": 2}}, "r²SCAN+rVV10 against rev-vdW-DF2": {"on_each_member's_sign": {"agree": 2, "disagree": 0, "too_close_to_tell": 1}, "on_each_pair's_order": {"agree": 2, "disagree": 0, "too_close_to_tell": 1}, "mean_difference": -25.0, "mean_absolute_difference_as_percent_of_the_mean_size": 27.3, "mean_absolute_difference_in_changes_between_members_as_percent_of_their_mean_size": 50.0}, "optB88-vdW against rev-vdW-DF2": {"on_each_member's_sign": {"agree": 2, "disagree": 0, "too_close_to_tell": 1}, "on_each_pair's_order": {"agree": 2, "disagree": 0, "too_close_to_tell": 1}, "mean_difference": -25.0, "mean_absolute_difference_as_percent_of_the_mean_size": 27.3, "mean_absolute_difference_in_changes_between_members_as_percent_of_their_mean_size": 50.0}, "RPBE against rev-vdW-DF2": {"on_each_member's_sign": {"agree": 1, "disagree": 0, "too_close_to_tell": 2}, "on_each_pair's_order": {"agree": 0, "disagree": 1, "too_close_to_tell": 2}, "mean_difference": -75.0, "mean_absolute_difference_as_percent_of_the_mean_size": 81.8, "mean_absolute_difference_in_changes_between_members_as_percent_of_their_mean_size": 125.0}}}]}